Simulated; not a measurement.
{"property": "wetting of a surface by a metal: the energies of its first pseudomorphic layers", "metal": "Cu", "substrate": "Pt(111)", "series": ["Whole layers on Pt(111), by the metal", "Whole layers of Cu, by the substrate"], "slab": "The slab was cut from the bulk crystal, and its lowest 2 atoms are held. Its cell has 8 atoms.", "method": "Plane-wave PAW DFT, with a dipole correction, a 17×17 k-mesh and 0.15 eV of Gaussian smearing, from which the energies are extrapolated to none. r²SCAN+rVV10 (cutoff 570 eV) chose the structures. PBEsol (420 eV), rev-vdW-DF2 (420 eV) and RPBE (420 eV) relaxed those again wherever they give a value, with no wider search. Each of these has its own lattice constant. In the DFT code each final energy had a search for lower electronic states with collinear spins, which doesn't try every magnetic order. There is no spin–orbit, zero-point or thermal term, and no vibrations were calculated. The free atom is in each method's lowest state, which needn't be the real atom's.", "search": "Each layer has one atom in the face's smallest cell. It was relaxed from each deep hollow of the best stack so far. Each method then relaxed the best again from a shifted start with no symmetry, while the other places may be saddles. The buried layer began as the first, with its atom and the substrate's top one swapped. The face's smallest cell allows nothing with a longer period, such as a slightly denser or looser layer, a dislocation, a ripple, or an alloy or antiferromagnetic order within a layer, any of which could lie lower. The clean face is unreconstructed too, which favours wetting where the real one reconstructs.", "definitions": "A layer's energy is the best stack's with it less the best without it, for each atom, over the unstrained bulk metal. If the first is negative, a whole layer is lower than large islands on this bare surface, so the metal wets it in equilibrium. If it's positive, this pseudomorphic layer alone doesn't wet.", "known_errors": "This method missed our own mark against measurements. In r²SCAN+rVV10 the first layer's sign gave the observed growth in 29 of 35 pairs, and wrongly said 'wets' in 1 and 'does not wet' in 5, while guessing that metals alone are wetted gets 29. Most of the latter misses are cobalt's. Real growth needn't be in equilibrium, and no nitride or carbide was among those pairs. On twelve of their own faces, metals' layers, which should be zero, were within 0.04 eV of it (about 1% of their cohesive energies). The smallest cell can hold a layer that isn't stable. Growing a stack layer by layer can miss a lower one. ", "doubts": ["Some of these results are doubtful; see the notes after them."], "layers'_energies_over_the_bulk_metal_eV": {"layer 1": {"r²SCAN+rVV10": -0.09, "PBEsol": -0.08, "rev-vdW-DF2": -0.13, "RPBE": -0.11}, "layer 2": {"r²SCAN+rVV10": 0.05, "PBEsol": 0.05, "rev-vdW-DF2": 0.03, "RPBE": 0.01}, "layer 3": {"r²SCAN+rVV10": 0.15, "PBEsol": 0.14, "rev-vdW-DF2": 0.12, "RPBE": 0.09}}, "agreement_on_the_sign": {"layer 1": "all 4 methods agree", "layer 2": "too close to tell, as a value is within 0.04 eV of zero", "layer 3": "all 4 methods agree"}, "first_layer's_change_of_the_surface_energy_J_per_m2": {"r²SCAN+rVV10": -0.22, "PBEsol": -0.18, "rev-vdW-DF2": -0.3, "RPBE": -0.26}, "first_layer's_binding_against_free_atoms_eV": {"r²SCAN+rVV10": 4.23, "PBEsol": 4.15, "rev-vdW-DF2": 3.73, "RPBE": 3.15}, "first_layer_buried_under_the_substrate's_top_layer_over_lying_on_it_eV": {"r²SCAN+rVV10": -0.4, "PBEsol": -0.34, "rev-vdW-DF2": -0.3, "RPBE": -0.35}, "free_atom's_unpaired_electrons": {"r²SCAN+rVV10": 1.0, "PBEsol": 1.0, "rev-vdW-DF2": 1.0, "RPBE": 1.0}, "bulk_metal_cohesive_energy_eV": {"r²SCAN+rVV10": 4.14, "PBEsol": 4.08, "rev-vdW-DF2": 3.6, "RPBE": 3.04}, "in_r²SCAN+rVV10": {"surface_cell_ang": [[2.776, 0.0], [1.388, 2.404]], "bulk_metal": "fcc, with a = 3.561 Å", "principal_strains_of_the_layers_percent": {"against its own fcc (111)": [10.2, 10.2]}, "clean_slab": {"work_function_eV": 5.82}, "with 1 layer": {"neighbours_beneath_from_the_first_layer_up": ["3 Pt at 2.59 Å, and straight above Pt at a depth of 6.62 Å"], "top_layer's_other_places_over_this_one_eV": {"3 Pt at 2.60 Å, and straight above Pt at a depth of 4.37 Å": 0.05}, "bader_charges_from_the_first_layer_up_e": [0.17], "Hirshfeld_moments_from_the_first_layer_up_muB": [0.0], "top_layer's_d_band_centre_within_-10_to_8_eV_of_the_Fermi_level_eV": -1.97, "work_function_eV": 4.8, "atoms_ang": ["Pt 1.388 0.801 2.000", "Pt 2.776 1.603 4.266", "Pt 0.001 0.000 6.521", "Pt 1.390 0.802 8.779", "Pt 2.778 1.604 11.044", "Pt 0.002 0.001 13.310", "Pt 1.390 0.803 15.584", "Pt 2.778 1.604 17.896", "Cu 4.166 2.405 19.925"]}, "with 2 layers": {"neighbours_beneath_from_the_first_layer_up": ["3 Pt at 2.61 Å, and straight above Pt at a depth of 6.65 Å", "3 Cu at 2.44 Å, and straight above Pt at a depth of 6.21 Å"], "top_layer's_other_places_over_this_one_eV": {"3 Cu at 2.45 Å, and straight above Pt at a depth of 3.92 Å": 0.02}, "bader_charges_from_the_first_layer_up_e": [0.21, -0.03], "Hirshfeld_moments_from_the_first_layer_up_muB": [0.0, 0.0], "top_layer's_d_band_centre_within_-10_to_8_eV_of_the_Fermi_level_eV": -2.32, "work_function_eV": 4.43, "atoms_ang": ["Pt 1.388 0.801 2.000", "Pt 2.776 1.603 4.266", "Pt -0.001 0.001 6.521", "Pt 1.386 0.804 8.780", "Pt 2.774 1.606 11.045", "Pt -0.002 0.004 13.311", "Pt 1.386 0.806 15.587", "Pt 2.774 1.608 17.896", "Cu 4.162 2.409 19.958", "Cu 5.550 3.211 21.802"]}, "with 3 layers": {"neighbours_beneath_from_the_first_layer_up": ["3 Pt at 2.61 Å, and straight above Pt at a depth of 6.64 Å", "3 Cu at 2.48 Å, and straight above Pt at a depth of 6.26 Å", "3 Cu at 2.45 Å, and straight above Pt at a depth of 5.81 Å"], "top_layer's_other_places_over_this_one_eV": {"3 Cu at 2.46 Å, and straight above Cu at a depth of 3.76 Å": 0.02}, "bader_charges_from_the_first_layer_up_e": [0.19, 0.03, -0.03], "Hirshfeld_moments_from_the_first_layer_up_muB": [0.0, 0.0, 0.0], "top_layer's_d_band_centre_within_-10_to_8_eV_of_the_Fermi_level_eV": -2.33, "work_function_eV": 4.48, "atoms_ang": ["Pt 1.388 0.801 2.000", "Pt 2.776 1.603 4.266", "Pt 0.002 0.000 6.522", "Pt 1.392 0.803 8.780", "Pt 2.782 1.605 11.046", "Pt 0.007 0.002 13.312", "Pt 1.396 0.803 15.589", "Pt 2.784 1.604 17.900", "Cu 4.172 2.405 19.956", "Cu 5.561 3.206 21.848", "Cu 6.949 4.007 23.707"]}, "with the buried layer": {"top_atoms_ang": ["Pt 0.008 0.004 13.319", "Pt 1.396 0.806 15.621", "Cu 2.785 1.608 17.673", "Pt 4.173 2.409 19.719"]}}, "notes_on_the_results": {"doubts": ["The clean slab is magnetic in r²SCAN+rVV10, which may be an artefact, and the energies there include whatever of that magnetism the metal quenches."]}, "run_times": ["r²SCAN+rVV10 relaxation of a bulk metal in the DFT code, 2 runs (1 atoms): 10 s each on 8 vCPUs (AMD EPYC).", "r²SCAN+rVV10 relaxation of a clean slab (8 atoms): 158 s on 16 vCPUs (AMD EPYC).", "r²SCAN+rVV10 relaxation of whole layers, with the search for lower states, in the DFT code, 8 runs (9 to 11 atoms): 297 to 444 s each on 8 vCPUs (AMD EPYC).", "r²SCAN+rVV10 relaxation of whole layers from a shifted start, with no symmetry, in the DFT code, 4 runs (9 to 11 atoms): 66 to 105 s each on 8 vCPUs (AMD EPYC).", "PBEsol relaxation of a bulk metal in the DFT code, 2 runs (1 atoms): 7 s each on 8 vCPUs (AMD EPYC).", "PBEsol relaxation of a clean slab (8 atoms): 5 s on 16 vCPUs (AMD EPYC).", "PBEsol relaxation of whole layers, with the search for lower states, in the DFT code, 4 runs (9 to 11 atoms): 82 to 117 s each on 8 vCPUs (AMD EPYC).", "PBEsol relaxation of whole layers from a shifted start, with no symmetry, in the DFT code, 4 runs (9 to 11 atoms): 32 to 46 s each on 8 vCPUs (AMD EPYC).", "rev-vdW-DF2 relaxation of a bulk metal in the DFT code, 2 runs (1 atoms): 8 to 9 s each on 8 vCPUs (AMD EPYC).", "rev-vdW-DF2 relaxation of a clean slab (8 atoms): 6 s on 16 vCPUs (AMD EPYC).", "rev-vdW-DF2 relaxation of whole layers, with the search for lower states, in the DFT code, 4 runs (9 to 11 atoms): 98 to 124 s each on 8 vCPUs (AMD EPYC).", "rev-vdW-DF2 relaxation of whole layers from a shifted start, with no symmetry, in the DFT code, 4 runs (9 to 11 atoms): 30 to 59 s each on 8 vCPUs (AMD EPYC).", "RPBE relaxation of a bulk metal in the DFT code, 2 runs (1 atoms): 6 to 8 s each on 8 vCPUs (AMD EPYC).", "RPBE relaxation of a clean slab (8 atoms): 6 s on 16 vCPUs (AMD EPYC).", "RPBE relaxation of whole layers, with the search for lower states, in the DFT code, 4 runs (9 to 11 atoms): 90 to 122 s each on 8 vCPUs (AMD EPYC).", "RPBE relaxation of whole layers from a shifted start, with no symmetry, in the DFT code, 4 runs (9 to 11 atoms): 33 to 81 s each on 8 vCPUs (AMD EPYC).", "r²SCAN+rVV10 single point of a clean slab, with the search for lower states, in the DFT code (8 atoms): 169 s on 16 vCPUs (AMD EPYC).", "r²SCAN+rVV10 states of a free atom in the DFT code (1 atoms): 40 s on 8 vCPUs (AMD EPYC).", "PBEsol single point of a clean slab, with the search for lower states, in the DFT code (8 atoms): 36 s on 16 vCPUs (AMD EPYC).", "PBEsol states of a free atom in the DFT code (1 atoms): 11 s on 8 vCPUs (AMD EPYC).", "rev-vdW-DF2 single point of a clean slab, with the search for lower states, in the DFT code (8 atoms): 40 s on 16 vCPUs (AMD EPYC).", "rev-vdW-DF2 states of a free atom in the DFT code (1 atoms): 23 s on 8 vCPUs (AMD EPYC).", "RPBE single point of a clean slab, with the search for lower states, in the DFT code (8 atoms): 42 s on 16 vCPUs (AMD EPYC).", "RPBE states of a free atom in the DFT code (1 atoms): 11 s on 8 vCPUs (AMD EPYC)."]}